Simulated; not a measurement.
{"formula": "FrSrAt3", "space_group": "Cmcm", "property": "orbital make-up of the electronic states", "method": {"name": "r²SCAN+rVV10, with Löwdin's projections of the states", "program": "our DFT code", "known_error": "In our tests on 61 crystals, our DFT code and VASP agreed within 0.05 eV on a centre and 1 point on a share nine times in ten, but another choice of orbitals often changes a share by 10 to 60% of itself, and typically moves a centre by 0.1 eV, or by 0.3 for an early metal's d and 0.7 for a metal's p."}, "notes": ["Our DFT code projects the states on free atoms' orbitals, made orthogonal by Löwdin's method, and our own script averages over energy, so counts and shares are approximate.", "A shell's centre is the mean energy of the middle 80% of its filled states, over all its element's atoms, and its marks are the means around their 10% and 90% points. Its count includes its share of the bonds, so a formally empty shell has one too.", "Energies are from the valence-band top, and states are counted down to −17 eV. A shell may have gaps between its marks, so its centre is a mean and needn't be a level. Weight in a distant band can pull a mark far out, and the centre too.", "The shares of the highest filled and the lowest empty state are means over any states that are degenerate with them. Those within 0.3 eV can differ, since a flatter band nearby can outweigh that state.", "The empty d shell of Sr is projected on for the shares, and not for the counts.", "The d shell of Sr is wide enough to take in part of the neighbours' states, so its weight in the filled states can be too high.", "These states are calculated without spin–orbit coupling, which would split At 6p.", "The remaining notes are on the crystal's structure and ground state.", "Nearly all the compounds of At and Fr from which the hull is built are copies of like elements' compounds, so a missing competing phase is likelier than usual.", "Spin–orbit coupling, left out unless a result names it, is strong in At. In our r²SCAN tests it raised four astatides' formation energies by 0.2 eV per At atom, lowered KAtF₄'s by as much, and narrowed the astatides' gaps by up to 0.9 eV.", "The gap in r²SCAN+rVV10 is typically 20 to 30% too narrow, by our tests.", "With spin–orbit coupling a gap in r²SCAN+rVV10 is usually too narrow, so it needn't be nearer the real one than the gap without."], "caution": "Some of these results are doubtful; see the notes after them.", "values": {"filled_shells": {"At 6p": {"electrons_per_atom": 5.7, "centre_eV": -0.99, "lower_mark_eV": -1.8, "upper_mark_eV": -0.3}}, "shares_within_0.3_eV_of_the_valence_band_top_percent": {"At 6p": 97, "Sr 4d": 2, "the rest": 2}, "shares_within_0.3_eV_of_the_conduction_band_bottom_percent": {"At 6p": 3, "Sr 4d": 3, "the rest": 94}, "shares_of_the_highest_filled_state_percent": {"At 6p": 99, "the rest": 1}, "shares_of_the_lowest_empty_state_percent": {"Sr 4d": 2, "the rest": 98}}, "structure": {"cell": {"a": 4.918, "b": 15.995, "c": 12.89}, "sites": [["Fr", "4c", 0, 0.2504, 0.25], ["Sr", "4a", 0, 0, 0], ["At", "4c", 0, 0.9481, 0.25], ["At", "8f", 0, 0.3593, 0.5422]], "relaxed_in": "r²SCAN+rVV10", "starting_structure": "a guess, made by putting other elements into another crystal's structure, with its cell estimated from like compounds, by learned potentials and a fit to DFT's volumes"}, "ground_state": {"method": "r²SCAN+rVV10", "program": "our DFT code", "energy_above_hull_meV_per_atom": 0, "magnetic_order": "none"}, "notes_on_the_results": {"notes": ["The rest of the states lies in shells that aren't named, such as most elements' outer s, or in no orbital, as between the atoms. At the conduction-band bottom it is so large that the named shells are a poor description. Most metals' empty p shells aren't projected on, so their neighbours' counts and shares take in part of that weight."]}, "run_times": {"this_property": ["Our DFT code, r²SCAN+rVV10 single point with density of states, 2 runs (10 atoms, 108 k-points, 720-point k-mesh for the density of states): 70 s to 1.8 min each on 16 vCPUs (Intel Xeon).", "Of these, the runs added for the analysis of the shells (methods run: r²SCAN+rVV10) used 19 vCPU-minutes.", "Of these, the runs added for the analysis of the band edges (methods run: r²SCAN+rVV10) used 28 vCPU-minutes.", "A calculation may also rest on runs that weren't added for it."]}}